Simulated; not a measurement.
{"title": "Electromigration through the bulk of PdAl: activation energies and diffusion coefficients", "crystal": {"formula": "PdAl", "structure": "B20", "space group": "P2_13 (198)", "r²SCAN conventional cell's edges in Å, and its angles": [4.866, 4.866, 4.866, 90.0, 90.0, 90.0]}, "method": "Plane-wave PAW DFT in our DFT code, in a periodic cell of 128 sites, at the perfect crystal's lattice at 0 K, with no spin–orbit coupling or zero-point energy. The learned potential PET-MAD proposed the starting structures, and gives none of the values. Structures and vibrations are r²SCAN's, without spin, with 0.25 eV of Gaussian smearing and k-points about 0.23 Å⁻¹ apart. Energies are single points on an interpolated mesh that is three times as fine, extrapolated from 0.15 eV of smearing to none, each with a search for lower electronic and magnetic states at 0.32 Å⁻¹. PBEsol and RPBE take those structures, scaled to their own volumes of the crystal. The smooth cutoff's middle is 390 eV in r²SCAN and 360 eV in the others. Each energy is corrected to zero pressure, by r²SCAN's stress and bulk modulus. Saddles are from climbing-image elastic bands, and each carrier counts only the lowest routes that were found.", "lab_check": "This method missed its lab check. The main method differed from the measured values of 12 energies of vacancies' formation and migration by 12% on average; 5 elements' activation energies of self-diffusion by 3% on average; 5 elements' diffusion coefficients at high temperatures by a factor of 6.9 on average (all too low); 7 tracers' activation energies in compounds by 27% on average (5 too high); and 4 tracers' diffusion coefficients in compounds by a factor of 110 on average (all too low). Those are in Al, Co, Cu, Mo, MoSi2, Ni2Si, Ni3Al, NiAl, TiAl and W, and we found no firm value for Ru, Rh or Ir. Only the compounds' tracers were outside our limits. Compounds were taken as exactly stoichiometric, though a slight excess of one element can move their energies by more than these misses.", "our_tests": "In r²SCAN, in five or six crystals of high symmetry, cells of over twice the size moved 24 single defects' formation energies by 2% on average (0.13 eV at most), and 10 vacancies' barriers by 2% (0.08 eV). One of those cells' 9 searches for an interstitial missed its lowest form, by 0.2 eV. Denser k-points moved such energies by under 1% on average, and prefactors by up to threefold. A second search, on another potential, repeated 20 of 20 defects' barriers, and VASP's single points differed on 13 by under 1% on average (0.04 eV at most). A search can still miss a lower form or route. ", "about": "A current moves atoms by biasing their diffusion, and this gives that diffusion through the bulk, from the listed carriers alone. Their walks' count of parallel paths can be threefold off. A narrow line's surfaces and boundaries are usually faster. An activation energy is the slope of an Arrhenius plot at 300 °C, and includes the carrier's formation. An element's D is its drift speed under a unit force on its atoms, times kT. It counts only net transport. Cycles that swap like atoms add nothing to it, so a tracer can diffuse many times faster, with a lower activation energy. The faster element's drift first changes the composition, while a void needs whole formula units to leave, whose D is that with the composition kept. The divacancy has one vacancy of each element, and an antisite's vacancy is on the sites that the antisite has joined. Defects are dilute and in equilibrium, which a real film may be far from at 400 °C or less. All methods take their entropies from r²SCAN's classical harmonic vibrations, with any under 1.0 THz raised to that, and with an even thermal expansion to first order. Electrons' and spins' entropies are left out. A compound's formation energies are effective ones: the slope of the Arrhenius plot of a defect's number at 300 °C, at a fixed composition, which is about zero for the defect that holds an excess. An excess of either element is held in solution, though a real crystal may shed it as another phase. The temperatures stand for a working chip, an accelerated test and the hottest step in making its wiring, at zero pressure. The current's force isn't calculated here.", "carriers that rest as other defects, in r²SCAN": {"Al interstitial": "Al on Pd's site and Pd interstitial"}, "by composition": {"stoichiometric": {"in any direction": {"each carrier's activation energy at its limiting saddle, eV": {"Al vacancy": {"r²SCAN": 2.81, "PBEsol": 2.98, "RPBE": 2.5}, "Pd vacancy": {"r²SCAN": 3.64, "PBEsol": 3.68, "RPBE": 3.23}, "Al antisite with a vacancy": {"r²SCAN": 5.25, "PBEsol": 5.31, "RPBE": 4.7}, "Pd antisite with a vacancy": {"r²SCAN": 4.24, "PBEsol": 4.45, "RPBE": 3.83}, "divacancy": {"r²SCAN": 4.01, "PBEsol": 4.17, "RPBE": 3.58}, "Al interstitial": {"r²SCAN": 3.88, "PBEsol": 3.95, "RPBE": 3.51}, "Pd interstitial": {"r²SCAN": 4.11, "PBEsol": 4.18, "RPBE": 3.72}}, "Al": {"set mainly, in r²SCAN at 300 °C, by the": "Al vacancy", "activation energy, eV": {"r²SCAN": 2.81, "PBEsol": 2.98, "RPBE": 2.5, "spread": "0.48 eV, or 17% of their mean size"}, "r²SCAN prefactor, cm²/s": 0.2, "r²SCAN activation volume, in atoms' volumes": 1.0, "log10 of D, in cm²/s": {"100 °C": {"r²SCAN": -38.8, "PBEsol": -41.1, "RPBE": -34.6, "spread": 6.5}, "300 °C": {"r²SCAN": -25.5, "PBEsol": -27.0, "RPBE": -22.8, "spread": 4.2}, "400 °C": {"r²SCAN": -21.9, "PBEsol": -23.1, "RPBE": -19.6, "spread": 3.5}}}, "Pd": {"set mainly, in r²SCAN at 300 °C, by the": "Pd vacancy", "activation energy, eV": {"r²SCAN": 3.64, "PBEsol": 3.68, "RPBE": 3.23, "spread": "0.45 eV, or 13% of their mean size"}, "r²SCAN prefactor, cm²/s": 0.8, "r²SCAN activation volume, in atoms' volumes": 1.12, "log10 of D, in cm²/s": {"100 °C": {"r²SCAN": -49.2, "PBEsol": -49.8, "RPBE": -43.7, "spread": 6.1}, "300 °C": {"r²SCAN": -32.1, "PBEsol": -32.5, "RPBE": -28.5, "spread": 4.0}, "400 °C": {"r²SCAN": -27.3, "PBEsol": -27.7, "RPBE": -24.3, "spread": 3.4}}}, "whole formula units": {"set mainly, in r²SCAN at 300 °C, by the": "Pd vacancy", "activation energy, eV": {"r²SCAN": 3.64, "PBEsol": 3.68, "RPBE": 3.23, "spread": "0.45 eV, or 13% of their mean size"}, "r²SCAN prefactor, cm²/s": 2.0, "r²SCAN activation volume, in atoms' volumes": 1.12, "log10 of D, in cm²/s": {"100 °C": {"r²SCAN": -48.9, "PBEsol": -49.5, "RPBE": -43.4, "spread": 6.1}, "300 °C": {"r²SCAN": -31.8, "PBEsol": -32.2, "RPBE": -28.2, "spread": 4.0}, "400 °C": {"r²SCAN": -27.0, "PBEsol": -27.4, "RPBE": -24.0, "spread": 3.4}}}}}, "0.2 at.% more Al": {"in any direction": {"each carrier's activation energy at its limiting saddle, eV": {"Al vacancy": {"r²SCAN": 3.59, "PBEsol": 3.77, "RPBE": 3.22}, "Pd vacancy": {"r²SCAN": 2.85, "PBEsol": 2.89, "RPBE": 2.51}, "Al antisite with a vacancy": {"r²SCAN": 2.9, "PBEsol": 2.93, "RPBE": 2.55}, "Pd antisite with a vacancy": {"r²SCAN": 6.59, "PBEsol": 6.83, "RPBE": 5.98}, "divacancy": {"r²SCAN": 4.01, "PBEsol": 4.17, "RPBE": 3.58}, "Al interstitial": {"r²SCAN": 3.1, "PBEsol": 3.16, "RPBE": 2.8}, "Pd interstitial": {"r²SCAN": 4.89, "PBEsol": 4.98, "RPBE": 4.44}}, "Al": {"set mainly, in r²SCAN at 300 °C, by the": "Al interstitial", "activation energy, eV": {"r²SCAN": 3.09, "PBEsol": 3.15, "RPBE": 2.79, "spread": "0.36 eV, or 12% of their mean size"}, "r²SCAN prefactor, cm²/s": 0.1, "r²SCAN activation volume, in atoms' volumes": 0.46, "log10 of D, in cm²/s": {"100 °C": {"r²SCAN": -42.7, "PBEsol": -43.4, "RPBE": -38.4, "spread": 5.0}, "300 °C": {"r²SCAN": -28.2, "PBEsol": -28.7, "RPBE": -25.6, "spread": 3.1}, "400 °C": {"r²SCAN": -24.2, "PBEsol": -24.6, "RPBE": -21.9, "spread": 2.7}}}, "Pd": {"set mainly, in r²SCAN at 300 °C, by the": "Pd vacancy", "activation energy, eV": {"r²SCAN": 2.85, "PBEsol": 2.89, "RPBE": 2.51, "spread": "0.38 eV, or 14% of their mean size"}, "r²SCAN prefactor, cm²/s": 0.01, "r²SCAN activation volume, in atoms' volumes": 1.02, "log10 of D, in cm²/s": {"100 °C": {"r²SCAN": -40.4, "PBEsol": -40.9, "RPBE": -35.8, "spread": 5.1}, "300 °C": {"r²SCAN": -26.9, "PBEsol": -27.3, "RPBE": -23.9, "spread": 3.4}, "400 °C": {"r²SCAN": -23.2, "PBEsol": -23.5, "RPBE": -20.7, "spread": 2.8}}}, "whole formula units": {"set mainly, in r²SCAN at 300 °C, by the": "Al interstitial", "activation energy, eV": {"r²SCAN": 3.08, "PBEsol": 3.14, "RPBE": 2.78, "spread": "0.36 eV, or 12% of their mean size"}, "r²SCAN prefactor, cm²/s": 0.1, "r²SCAN activation volume, in atoms' volumes": 0.49, "log10 of D, in cm²/s": {"100 °C": {"r²SCAN": -42.4, "PBEsol": -43.1, "RPBE": -38.1, "spread": 5.0}, "300 °C": {"r²SCAN": -27.9, "PBEsol": -28.4, "RPBE": -25.3, "spread": 3.1}, "400 °C": {"r²SCAN": -23.9, "PBEsol": -24.3, "RPBE": -21.6, "spread": 2.7}}}}}, "0.2 at.% more Pd": {"in any direction": {"each carrier's activation energy at its limiting saddle, eV": {"Al vacancy": {"r²SCAN": 2.03, "PBEsol": 2.18, "RPBE": 1.78}, "Pd vacancy": {"r²SCAN": 4.42, "PBEsol": 4.48, "RPBE": 3.95}, "Al antisite with a vacancy": {"r²SCAN": 7.61, "PBEsol": 7.7, "RPBE": 6.85}, "Pd antisite with a vacancy": {"r²SCAN": 1.88, "PBEsol": 2.06, "RPBE": 1.67}, "divacancy": {"r²SCAN": 4.01, "PBEsol": 4.17, "RPBE": 3.58}, "Al interstitial": {"r²SCAN": 4.66, "PBEsol": 4.75, "RPBE": 4.23}, "Pd interstitial": {"r²SCAN": 3.32, "PBEsol": 3.39, "RPBE": 3.0}}, "Al": {"set mainly, in r²SCAN at 300 °C, by the": "Al vacancy", "activation energy, eV": {"r²SCAN": 2.0, "PBEsol": 2.17, "RPBE": 1.78, "spread": "0.40 eV, or 20% of their mean size"}, "r²SCAN prefactor, cm²/s": 0.002, "r²SCAN activation volume, in atoms' volumes": 0.88, "log10 of D, in cm²/s": {"100 °C": {"r²SCAN": -29.7, "PBEsol": -31.9, "RPBE": -26.6, "spread": 5.3}, "300 °C": {"r²SCAN": -20.3, "PBEsol": -21.8, "RPBE": -18.3, "spread": 3.5}, "400 °C": {"r²SCAN": -17.7, "PBEsol": -18.9, "RPBE": -15.9, "spread": 3.0}}}, "Pd": {"set mainly, in r²SCAN at 300 °C, by the": "Pd antisite with a vacancy", "activation energy, eV": {"r²SCAN": 1.89, "PBEsol": 2.08, "RPBE": 1.69, "spread": "0.38 eV, or 20% of their mean size"}, "r²SCAN prefactor, cm²/s": 1e-05, "r²SCAN activation volume, in atoms' volumes": 0.85, "log10 of D, in cm²/s": {"100 °C": {"r²SCAN": -30.5, "PBEsol": -33.0, "RPBE": -27.8, "spread": 5.2}, "300 °C": {"r²SCAN": -21.6, "PBEsol": -23.3, "RPBE": -19.9, "spread": 3.4}, "400 °C": {"r²SCAN": -19.2, "PBEsol": -20.6, "RPBE": -17.6, "spread": 3.0}}}, "whole formula units": {"set mainly, in r²SCAN at 300 °C, by the": "Pd antisite with a vacancy", "shares in that control, as d ln D / d ln(the carrier's rate)": {"Al vacancy": 0.36, "Pd antisite with a vacancy": 0.64}, "activation energy, eV": {"r²SCAN": 1.94, "PBEsol": 2.1, "RPBE": 1.71, "spread": "0.39 eV, or 20% of their mean size"}, "r²SCAN prefactor, cm²/s": 3e-05, "r²SCAN activation volume, in atoms' volumes": 0.86, "log10 of D, in cm²/s": {"100 °C": {"r²SCAN": -30.8, "PBEsol": -33.0, "RPBE": -27.7, "spread": 5.3}, "300 °C": {"r²SCAN": -21.5, "PBEsol": -23.1, "RPBE": -19.7, "spread": 3.4}, "400 °C": {"r²SCAN": -19.0, "PBEsol": -20.3, "RPBE": -17.4, "spread": 2.9}}}}}}, "for reference, copper, calculated alike": {"set mainly, in r²SCAN at 300 °C, by the": "Cu vacancy", "activation energy, eV": {"r²SCAN": 1.96, "PBEsol": 2.07, "RPBE": 1.68, "spread": "0.39 eV, or 20% of their mean size"}, "r²SCAN prefactor, cm²/s": 0.05, "r²SCAN activation volume, in atoms' volumes": 0.83, "log10 of D, in cm²/s": {"100 °C": {"r²SCAN": -27.8, "PBEsol": -29.3, "RPBE": -24.1, "spread": 5.2}, "300 °C": {"r²SCAN": -18.6, "PBEsol": -19.5, "RPBE": -16.1, "spread": 3.4}, "400 °C": {"r²SCAN": -16.0, "PBEsol": -16.8, "RPBE": -13.9, "spread": 2.9}}}}